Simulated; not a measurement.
{"formula": "ZrNiCu", "space_group": "Cmcm", "property": "plasma frequency and Fermi velocity", "method": {"name": "r²SCAN", "program": "The DFT code and BoltzTraP2 26.3.1", "known_error": "In our tests on 28 metals, its plasma frequencies missed the measured ones by 13% in the median and were mostly too high, most of all in the magnets Fe and FeSn, at 1.7 and 2.6 times the measured."}, "notes": ["BoltzTraP2 interpolated the bands from 1122 irreducible k-points. The sums over the Fermi surface are at 300 K, without spin–orbit coupling. The plasma frequency is Drude's, unscreened. All electrons are taken to have one mean free path λ, which isn't calculated. Correlations that make electrons heavier are left out."], "structure": {"cell": {"a": 4.023, "b": 8.819, "c": 4.981}, "sites": [["Zr", "4c", 0, 0.2975, 0.25], ["Ni", "4c", 0, 0.5978, 0.25], ["Cu", "4a", 0, 0, 0]], "relaxed_in": "r²SCAN", "starting_structure": "a guess, made by putting other elements into another crystal's structure, and relaxing or resizing it with learned potentials"}, "values": {"plasma_frequency_eV": 4.59, "rms_fermi_velocity_1e5_m_per_s": 4.78, "resistivity_times_mean_free_path_1e-16_ohm_m2": 12.0, "lowest_plasma_frequency_eV": 3.86, "highest_plasma_frequency_eV": 5.14, "resistivity_times_mean_free_path_along_best_axis_1e-16_ohm_m2": 10.2, "resistivity_times_mean_free_path_along_worst_axis_1e-16_ohm_m2": 16.7}, "ground_state": {"method": "r²SCAN", "program": "dft", "energy_above_hull_meV_per_atom": 0, "magnetic_order": "none"}, "notes_on_the_results": {"notes": ["The plasma frequency is 5.14 eV along a, 4.67 along c and 3.86 along b, with a root mean square of 4.59. On their own k-mesh, these sums have 0.52 states per eV and atom at the Fermi level.", "The resistivity times λ is 10.2 × 10⁻¹⁶ Ω m² along a, 10.8 along c and 16.7 along b, with a harmonic mean of 12.0."]}, "run_times": {"this_property": ["r²SCAN single point with band energies, 3 runs (6 atoms, 480 k-points): from 23 s (bands at 172 k-points) to 34 s (bands at 320 k-points) on 4 vCPUs (AMD EPYC), summing to 81 s.", "r²SCAN single point with band energies, 2 runs (6 atoms, 480 k-points): 9 s (bands at 372 k-points) and 12 s (bands at 1,122 k-points) on 16 vCPUs (AMD EPYC).", "BoltzTraP2, band interpolation and Boltzmann transport, 3 runs (6 atoms, 6 bands): from 8 s (172 irreducible k-points) to 10 s (1,122 irreducible k-points) on 4 vCPUs (AMD EPYC), summing to 26 s.", "Together these used 13 vCPU-minutes."]}}